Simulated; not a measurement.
{"series": "Core-level shifts of the host's atoms around a guest on a site of P next to O on a site of P in zinc-blende InP", "what_changes": "the guest and the charge, and with them at times the shape or the kind of site", "about": "These values are gathered from the members' own records, and the series may have further members that aren't given here. A pair of members is compared in the methods that have both. The methods disagree on it if two put it in opposite orders, each by more than any stated margin, and it's otherwise too close to tell if one is within that margin. Signs are counted likewise. A percentage is null where the mean size is within the margin. Agreement between methods doesn't show that they're right.", "quantities": [{"quantity": "the In 3d shift of the defect's own In, or else of the one whose bonds it changes most, or if our count of bonds finds none, of the one within 5.5 Å that has the largest initial-state shift, against its own site in the perfect crystal (or, if it's on none, the mean of the sites), in eV", "methods_and_checks": ["Each is a ΔSCF shift in VASP, with a whole core hole, on r²SCAN's structure in a cell of 216 sites, and is positive for a higher binding energy. A small v is a vacancy. This method missed its lab check: r²SCAN's shifts of hosts' atoms were a mean 56% off those measured for the same bonds at surfaces, at interfaces and in films, mostly too large at charged defects and too small at neutral ones, and its shifts of guests were 89% off. That of Si–H in silicon had the wrong sign, and no metal's line was checked. With one k-point, atoms that should be alike beside a deep defect in silicon can differ in their places and shifts, and the most shifted of them is the one given. This host's narrow gap probably gives it the same error."], "members": [{"member": "C_P–O_P(0)", "note": "The In is on or near a site of its own, 2.2 Å from the nearest part of the defect, and has 1 C at 2.18 Å and 2 P at 2.55 to 2.56 Å.", "r²SCAN": 0.28, "HSE06": 0.34, "PBEsol": 0.24}, {"member": "N_P–O_P(+1)", "note": "The In is on or near a site of its own, 2.2 Å from the nearest part of the defect, and has 1 N at 2.19 Å and 2 P at 2.54 Å. With the hole the lowest empty level lies only 0.17 eV in PBEsol above the highest filled one, at this k-point. So some charge may have fallen towards that hole, or another final state may lie close by, and this shift is less sure.", "r²SCAN": 0.93, "HSE06": 1.03, "PBEsol": 0.8}, {"member": "N_P–O_P(-1)", "note": "The In is on or near a site of its own, 2.3 Å from the nearest part of the defect, and has 1 N at 2.34 Å, 2 P at 2.73 Å and 1 O at 2.91 Å.", "r²SCAN": -0.92, "HSE06": -0.94, "PBEsol": -0.82}, {"member": "O_P–O_P(0)", "note": "The In is on or near a site of its own, 2.7 Å from the nearest part of the defect, and has 2 O at 2.69 to 2.70 Å and 2 P at 2.74 Å.", "r²SCAN": -0.34, "HSE06": -0.32, "PBEsol": -0.31}], "agreement": {"margin": 0.1, "all methods": {"on_each_member's_sign": {"agree": 4, "disagree": 0}, "on_each_pair's_order": {"agree": 6, "disagree": 0}}, "HSE06 against r²SCAN": {"on_each_member's_sign": {"agree": 4, "disagree": 0}, "on_each_pair's_order": {"agree": 6, "disagree": 0}, "mean_difference": 0.04, "mean_absolute_difference_as_percent_of_the_mean_size": 8.1, "mean_absolute_difference_in_changes_between_members_as_percent_of_their_mean_size": 6.5}, "PBEsol against r²SCAN": {"on_each_member's_sign": {"agree": 4, "disagree": 0}, "on_each_pair's_order": {"agree": 6, "disagree": 0}, "mean_difference": -0.01, "mean_absolute_difference_as_percent_of_the_mean_size": 12.1, "mean_absolute_difference_in_changes_between_members_as_percent_of_their_mean_size": 12.3}}}]}